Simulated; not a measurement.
{"formula": "Ba3Sn", "space_group": "P6_3/m", "property": "orbital make-up of the electronic states", "method": {"name": "r²SCAN, with Löwdin's projections of the states", "program": "our DFT code", "known_error": "In our tests on 61 crystals, our DFT code and VASP agreed within 0.05 eV on a centre and 1 point on a share nine times in ten, but another choice of orbitals often changes a share by 10 to 60% of itself, and typically moves a centre by 0.1 eV, or by 0.3 for an early metal's d and 0.7 for a metal's p."}, "notes": ["Our DFT code projects the states on free atoms' orbitals, made orthogonal by Löwdin's method, and our own script averages over energy, so counts and shares are approximate.", "A shell's centre is the mean energy of the middle 80% of its filled states, over all its element's atoms, and its marks are the means around their 10% and 90% points. Its count includes its share of the bonds, so a formally empty shell has one too.", "Energies are from the Fermi level, and states are counted down to −17 eV. A shell may have gaps between its marks, so its centre is a mean and needn't be a level. Weight in a distant band can pull a mark far out, and the centre too.", "Densities of states are of both spins, and are converged to about 5%, except beside narrow peaks and in dips. Those at the Fermi level are averaged over about 0.1 eV, so beside a steep edge they take in its tail.", "The rest of the states lies in shells that aren't named, such as most elements' outer s, or in no orbital, as between the atoms. Most metals' empty p shells aren't projected on, so their neighbours' counts and shares take in part of that weight.", "The empty d shell of Ba is projected on for the shares, and not for the counts.", "The d shell of Ba is wide enough to take in part of the neighbours' states, so its weight at the Fermi level can be too high.", "These states are calculated without spin–orbit coupling, which would split Ba 5p and Sn 5p."], "caution": "The crystal's structure or ground state is in some doubt; see the notes after the results.", "values": {"filled_shells": {"Ba 5p": {"electrons_per_atom": 6.0, "centre_eV": -14.82, "lower_mark_eV": -15.2, "upper_mark_eV": -14.5}, "Sn 5s": {"electrons_per_atom": 1.8, "centre_eV": -6.97, "lower_mark_eV": -7.1, "upper_mark_eV": -6.5}, "Sn 5p": {"electrons_per_atom": 4.4, "centre_eV": -1.65, "lower_mark_eV": -2.3, "upper_mark_eV": -1.1}}, "states_at_the_fermi_level_per_eV_per_atom": 0.57, "mean_states_per_eV_per_atom_in_ranges_from_the_fermi_level": {"−1.5 to 0 eV": 0.65, "−0.3 to 0 eV": 0.49, "0 to 0.3 eV": 0.83, "0 to 1.5 eV": 1.41}, "shares_at_the_fermi_level_percent": {"Ba 5d": 86, "Sn 5p": 4, "the rest": 10}, "states_at_the_fermi_level_per_eV_per_atom_of_its_element": {"Ba 5d": 0.65, "Sn 5s": 0.005, "Sn 5p": 0.086}}, "structure": {"cell": {"a": 8.345, "c": 6.105}, "sites": [["Ba", "6h", 0.3609, 0.1059, 0.25], ["Sn", "2c", "1/3", "2/3", 0.25]], "relaxed_in": "r²SCAN", "starting_structure": "a guess, made by putting other elements into another crystal's structure, and relaxing or resizing it with learned potentials"}, "ground_state": {"method": "r²SCAN", "program": "our DFT code", "energy_above_hull_meV_per_atom": 60, "magnetic_order": "none"}, "notes_on_the_results": {"notes": ["Within 1.5 eV of the Fermi level the density of states, per eV and atom and averaged over about 0.1 eV, is highest (1.98) at +0.45 eV. Within 1.5 eV of the Fermi level it is lowest (0.059) at −0.95 eV.", "The remaining notes are on the crystal's structure and ground state.", "Learned potentials relaxed some other structures of this formula and put them higher, and DFT didn't calculate them, so one may still be lower."]}, "run_times": {"this_property": ["Our DFT code, r²SCAN single point with density of states, 2 runs (8 atoms, 150 k-points, 891-point k-mesh for the density of states): 18 to 20 s each on 16 vCPUs (AMD EPYC).", "Of these, the runs added for the analysis of the shells (methods run: r²SCAN) used 5.3 vCPU-minutes.", "Of these, the runs added for the analysis of the Fermi level (methods run: r²SCAN) used 4.8 vCPU-minutes.", "A calculation may also rest on runs that weren't added for it."]}}